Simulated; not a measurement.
{"formula": "Sr2P2TeO9", "space_group": "P-1", "property": "Bader charges", "method": {"name": "r²SCAN, with Bader's analysis of the density", "program": "our DFT code", "known_error": "In our tests on over 100 crystals, our DFT code's and VASP's mean charges of an element differed by 0.01 e in the median, and by about 0.3 e at most, in perchlorates, where our DFT code's match a calculation with all the electrons."}, "notes": ["Sites are numbered by element in the order of the structure's list, and are given only where an element's atoms differ by 0.05 e or more.", "A Bader charge is not an oxidation state: in a salt it's usually smaller, and in an alloy it also counts how the atoms share the space.", "Our own script averages the atoms' charges, and gives any maximum of the density on a bond between two like atoms of a non-metal or metalloid to those atoms.", "The values leave out spin–orbit coupling.", "The remaining notes are on the crystal's structure and ground state.", "The gap in r²SCAN is typically 20 to 30% too narrow, by our tests."], "structure": {"cell": {"a": 6.703, "b": 7.269, "c": 8.617, "alpha": 77.71, "beta": 78.83, "gamma": 72.8}, "sites": [["Sr", "2i", 0.1, 0.3766, 0.2433], ["Sr", "2i", 0.3723, 0.8016, 0.4228], ["P", "2i", 0.1327, 0.1309, 0.6383], ["P", "2i", 0.3757, 0.518, 0.8161], ["Te", "2i", 0.344, 0.8959, 0.9576], ["O", "2i", 0.0554, 0.6906, 0.356], ["O", "2i", 0.0667, 0.9406, 0.6711], ["O", "2i", 0.1871, 0.54, 0.9447], ["O", "2i", 0.2816, 0.149, 0.4785], ["O", "2i", 0.2793, 0.1216, 0.7678], ["O", "2i", 0.3243, 0.5267, 0.6496], ["O", "2i", 0.3692, 0.0807, 0.1028], ["O", "2i", 0.4502, 0.6754, 0.15], ["O", "2i", 0.4842, 0.686, 0.8078]], "relaxed_in": "r²SCAN", "starting_structure": "a guess, made by putting other elements into another crystal's structure, and relaxing or resizing it with learned potentials"}, "values": {"mean_charges_e": {"Sr": 1.71, "P": 3.86, "Te": 2.49, "O": -1.51}, "charges_of_unlike_sites_e": {"O1": -1.59, "O2": -1.59, "O3": -1.58, "O4": -1.59, "O5": -1.48, "O6": -1.58, "O7": -1.23, "O8": -1.51, "O9": -1.48}, "mean_basin_volumes_Å3": {"Sr": 17.0, "P": 2.8, "Te": 17.5, "O": 15.2}}, "ground_state": {"method": "r²SCAN", "program": "our DFT code", "energy_above_hull_meV_per_atom": 0, "magnetic_order": "none"}, "run_times": {"this_property": ["Our DFT code, r²SCAN single point with Bader charges (28 atoms, 100 k-points): 24 s on 16 vCPUs (AMD EPYC)."]}}